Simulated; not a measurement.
{"property": "how strain changes a point defect's energies", "host": "zinc-blende GaP", "formula": "GaP", "defect": "O on a site of P paired with a vacancy of Ga", "symbol": "O_P–v_Ga", "method": "Plane-wave PAW DFT, in a supercell of 256 sites with one k-point away from Γ, Gaussian smearing of 0.01 eV and no symmetry, at 0 K and without vibrations, dispersion or spin–orbit coupling. Each charge starts from its own lowest site, structure and spin, which a search of many sites, rebonded shapes and random moves had found in r²SCAN and HSE06, without strain and with an older build. HSE06 relaxed the atoms to 0.005 eV/Å without strain, and to 0.01 at each strain of the series. DD-r²SCAN and r²SCAN each moved the atoms again, without strain. Each method has its own lattice and elastic constants, and its cutoff's middle is 510 eV in HSE06, 570 eV in DD-r²SCAN and 570 eV in r²SCAN. DD-r²SCAN is a dielectric-dependent global hybrid on r²SCAN, whose 10.7% of exact exchange is the inverse of r²SCAN's optical permittivity. G₀W₀ gives only the slope of the host's gap, on r²SCAN's orbitals and lattice and among 6×6×6 k-points. Each relaxed cell was searched for lower electronic states, with an open shell's net spin held. A strained one starts from the unstrained structure and magnetic order, so another form may come lower under strain. Dipoles come from the stress less the perfect supercell's, averaged over the defect's own symmetry. Charged formation energies have Kumagai and Oba's correction, with r²SCAN's static permittivity and its slope in the strain. Their dipoles take the band edge's own slope, in place of the program's estimated offset.", "known_error": "Against measurements, and as a share of their mean size, HSE06 missed the volumes of 12 dopants in Si, Ge, GaAs and diamond by 20% on average, the pressure shifts of 16 levels in Si, Ge, GaAs and InP by 19%, and the traceless dipoles of 6 defects in Si and diamond by 26%, with every clear sign right. Most of those levels' shifts are largely the band's own. No other host was checked, and so no oxide or nitride.", "definitions": "Strain and stress are positive in tension. The conventional cell's a lies along x and its b in the plane of x and y, and tensors are listed as xx, yy, zz, yz, xz and xy. The elastic dipole is minus the formation energy's slope in the strain, with the atoms' chemical potentials fixed. The relaxation volume is that energy's slope in the pressure, where 1 Å³ is 6.24 meV/GPa. It's the crystal's change of volume at a fixed number of sites. An atom's listed neighbours are only its nearest, and may leave out bonds that are over about a tenth longer. So these volumes and the series leave out the new site that a vacancy's atom may take elsewhere, which its formation volume and enthalpy would include. A charged defect's values depend on where its electrons go, and have the Fermi level tied to the valence band's top unless they name the conduction band. Where a strain splits either edge, dipoles and slopes take its mean, while the series takes the highest valence state and the lowest conduction one. Under biaxial strain the crystal is a film on the named plane with a free face, and under uniaxial stress a bar along the named direction with free sides, both by linear elasticity. Slopes are for the printed orientation under each equivalent plane or direction. The series takes at each sign the one that lowers the energy most, as if the defect could turn. Each charge is oriented and turned by itself, so the difference of two charges' printed slopes needn't be a level's.", "notes": ["At a biaxial strain of -2% in HSE06, the charge -1 may have changed its form, as an atom moved 0.30 Å and its spin moved."], "host_crystal": {"space_group": "F-43m", "a_b_c_Å": {"HSE06": [5.465, 5.465, 5.465], "DD-r²SCAN": [5.444, 5.444, 5.444], "r²SCAN": [5.452, 5.452, 5.452]}, "volume_per_atom_Å3": {"HSE06": 20.4, "DD-r²SCAN": 20.17, "r²SCAN": 20.26}, "bulk_modulus_GPa": {"HSE06": 88, "DD-r²SCAN": 91, "r²SCAN": 88}, "elastic_constants_in_HSE06_GPa": {"C11": 142, "C12": 61, "C44": 72}, "band_gap_eV": {"HSE06": 2.27, "DD-r²SCAN": 2.35, "r²SCAN": 1.85}, "gap_under_pressure_meV_per_GPa": {"HSE06": -19.7, "DD-r²SCAN": -18.0, "r²SCAN": -19.1, "G₀W₀": -13.3}, "dipole_to_add_per_unit_charge_for_the_conduction_band_in_HSE06_eV": [-1.7, -1.7, -1.7, 0.0, 0.0, 0.0]}, "states": [{"charge": 0, "net_spin_μB": 2, "structure_in_HSE06": {"point_group_within_0.04_Å": "3m", "in_words": "One O has 3 Ga at 1.98 Å, and lies 0.55 Å from a site of P, which in the perfect crystal has 4 neighbours at a mean 2.37 Å. A site of Ga, which in the perfect crystal has 4 neighbours at a mean 2.37 Å, is empty, with 3 P at 2.26 to 2.27 Å and 1 O at 2.92 Å from its middle. The largest moments, in μB, are 0.44 on P, 0.43 on P and 0.42 on P.", "nearest_atoms_Å": ["O 0.84 0.84 -0.84", "Ga -0.60 1.80 -1.80", "Ga 1.80 1.80 0.60", "Ga 1.80 -0.60 -1.80", "P -2.17 -2.17 -0.41", "P -2.18 0.41 2.17", "P 0.42 -2.18 2.18"]}, "Bader_charges_and_volumes_in_HSE06": "O -1.31 e and 17.7 Å³; the perfect host's Ga +0.97 e and 14.6 Å³; the perfect host's P -0.97 e and 26.2 Å³", "elastic_dipole_eV": {"HSE06": [-11.3, -11.3, -11.3, -5.3, -5.3, 5.3], "DD-r²SCAN": [-11.6, -11.6, -11.6, -5.3, -5.3, 5.3], "r²SCAN": [-11.4, -11.4, -11.4, -5.1, -5.1, 5.1]}, "relaxation_volume_Å3": {"HSE06": -20.7, "DD-r²SCAN": -20.5, "r²SCAN": -20.8}, "slopes_of_the_formation_energy": {"meV_per_%_of_biaxial_strain": {"(0 0 1), (0 1 0), (1 0 0)": {"HSE06": 129, "DD-r²SCAN": 133, "r²SCAN": 131}}, "meV_per_%_of_strain_under_uniaxial_stress": {"[1 1 0], [1 0 -1], [0 1 -1]": {"HSE06": 9, "DD-r²SCAN": 11, "r²SCAN": 12}, "[1 -1 0], [0 1 1], [1 0 1]": {"HSE06": 117, "DD-r²SCAN": 119, "r²SCAN": 116}}}}, {"charge": -1, "net_spin_μB": 1, "structure_in_HSE06": {"point_group_within_0.04_Å": "m", "in_words": "One O has 3 Ga at 1.98 Å, and lies 0.55 Å from a site of P, which in the perfect crystal has 4 neighbours at a mean 2.37 Å. A site of Ga, which in the perfect crystal has 4 neighbours at a mean 2.37 Å, is empty, with 2 P at 2.13 Å, 1 P at 2.40 Å and 1 O at 2.92 Å from its middle. The largest moments, in μB, are 0.56 on P.", "nearest_atoms_Å": ["O -0.84 0.84 0.84", "Ga -1.78 -0.61 1.80", "Ga 0.62 1.79 1.79", "Ga -1.78 1.80 -0.61", "P 2.04 0.37 -2.12", "P 2.04 -2.12 0.37", "P -0.50 -2.25 -2.25"]}, "Bader_charges_and_volumes_in_HSE06": "O -1.30 e and 17.4 Å³", "elastic_dipole_eV": {"HSE06": [-13.9, -11.5, -11.5, 2.0, -4.8, -4.8], "DD-r²SCAN": [-14.3, -11.8, -11.8, 1.9, -4.8, -4.8], "r²SCAN": [-14.5, -11.8, -11.8, 1.8, -4.9, -4.9]}, "relaxation_volume_Å3": {"HSE06": -22.5, "DD-r²SCAN": -22.3, "r²SCAN": -23.2}, "relaxation_volume_with_the_Fermi_level_at_the_conduction_band_Å3": {"HSE06": -19.4, "DD-r²SCAN": -19.4, "r²SCAN": -20.1}, "slopes_of_the_formation_energy": {"meV_per_%_of_biaxial_strain": {"(0 0 1), (0 1 0)": {"HSE06": 156, "DD-r²SCAN": 160, "r²SCAN": 163}, "(1 0 0)": {"HSE06": 111, "DD-r²SCAN": 113, "r²SCAN": 113}}, "meV_per_%_of_strain_under_uniaxial_stress": {"[1 1 0], [1 0 1]": {"HSE06": 125, "DD-r²SCAN": 128, "r²SCAN": 130}, "[1 -1 0], [1 0 -1]": {"HSE06": 27, "DD-r²SCAN": 29, "r²SCAN": 30}, "[0 1 1]": {"HSE06": 34, "DD-r²SCAN": 36, "r²SCAN": 37}, "[0 1 -1]": {"HSE06": 75, "DD-r²SCAN": 74, "r²SCAN": 73}}}}, {"charge": -2, "net_spin_μB": 0, "structure_in_HSE06": {"point_group_within_0.04_Å": "3m", "in_words": "One O has 3 Ga at 1.98 Å, and lies 0.55 Å from a site of P, which in the perfect crystal has 4 neighbours at a mean 2.37 Å. A site of Ga, which in the perfect crystal has 4 neighbours at a mean 2.37 Å, is empty, with 3 P at 2.14 Å and 1 O at 2.92 Å from its middle.", "nearest_atoms_Å": ["O -0.84 0.84 0.84", "Ga -1.78 -0.63 1.78", "Ga 0.63 1.78 1.78", "Ga -1.78 1.78 -0.63", "P -0.38 -2.08 -2.08", "P 2.08 -2.08 0.38", "P 2.08 0.38 -2.08"]}, "Bader_charges_and_volumes_in_HSE06": "O -1.30 e and 17.2 Å³", "elastic_dipole_eV": {"HSE06": [-13.4, -13.4, -13.4, 2.7, -2.7, -2.7], "DD-r²SCAN": [-13.6, -13.6, -13.6, 2.5, -2.5, -2.5], "r²SCAN": [-13.4, -13.4, -13.4, 2.4, -2.4, -2.4]}, "relaxation_volume_Å3": {"HSE06": -24.5, "DD-r²SCAN": -24.0, "r²SCAN": -24.4}, "relaxation_volume_with_the_Fermi_level_at_the_conduction_band_Å3": {"HSE06": -18.2, "DD-r²SCAN": -18.3, "r²SCAN": -18.3}, "slopes_of_the_formation_energy": {"meV_per_%_of_biaxial_strain": {"(0 0 1), (0 1 0), (1 0 0)": {"HSE06": 153, "DD-r²SCAN": 156, "r²SCAN": 154}}, "meV_per_%_of_strain_under_uniaxial_stress": {"[1 1 0], [0 1 -1], [1 0 1]": {"HSE06": 102, "DD-r²SCAN": 102, "r²SCAN": 100}, "[1 -1 0], [1 0 -1], [0 1 1]": {"HSE06": 48, "DD-r²SCAN": 50, "r²SCAN": 50}}}}], "levels": [{"transition": "(0/-1)", "above_the_valence_band_eV": {"HSE06": 0.53, "DD-r²SCAN": 0.57, "r²SCAN": 0.34}, "growth_of_its_distance_from_the_valence_band_meV_per_GPa": {"HSE06": -12, "DD-r²SCAN": -11, "r²SCAN": -15}, "growth_of_its_distance_from_the_conduction_band_meV_per_GPa": {"HSE06": -8, "DD-r²SCAN": -7, "r²SCAN": -4}}, {"transition": "(-1/-2)", "above_the_valence_band_eV": {"HSE06": 0.84, "DD-r²SCAN": 0.88, "r²SCAN": 0.63}, "growth_of_its_distance_from_the_valence_band_meV_per_GPa": {"HSE06": -12, "DD-r²SCAN": -11, "r²SCAN": -8}, "growth_of_its_distance_from_the_conduction_band_meV_per_GPa": {"HSE06": -7, "DD-r²SCAN": -7, "r²SCAN": -12}}], "agreement_of_the_methods": "Each of the defect's volumes and slopes has 3 methods. Of the 21 that aren't close to zero, they agree on every sign, and their range is a median 4% of the largest size. They agree on the order of the charges' volumes.", "series_in_HSE06": {"hydrostatic_pressure": {"volume_change_%": [-1.5, 0.0, 1.5], "pressure_GPa": [1.36, 0.0, -1.27], "band_gap_eV": [2.246, 2.271, 2.295], "charge_0": {"change_in_formation_energy_meV": [-182, 0, 158], "mean_distance_from_O_to_its_3_nearest_Ga_Å": [1.974, 1.983, 1.992], "mean_distance_from_an_empty_site_of_Ga_to_its_neighbours_Å": [2.381, 2.429, 2.475]}, "charge_-1": {"change_in_formation_energy_meV": [-198, 0, 172], "mean_distance_from_O_to_its_3_nearest_Ga_Å": [1.973, 1.982, 1.991], "mean_distance_from_an_empty_site_of_Ga_to_its_neighbours_Å": [2.349, 2.394, 2.437]}, "charge_-2": {"change_in_formation_energy_meV": [-214, 0, 189], "mean_distance_from_O_to_its_3_nearest_Ga_Å": [1.972, 1.981, 1.99], "mean_distance_from_an_empty_site_of_Ga_to_its_neighbours_Å": [2.3, 2.335, 2.371]}, "(0/-1)_above_the_valence_band_eV": [0.514, 0.53, 0.545], "(-1/-2)_above_the_valence_band_eV": [0.822, 0.838, 0.855]}, "biaxial_strain_on_(0 0 1)_unless_another_is_named": {"strain_%": [-2.0, -1.0, 0.0, 1.0, 2.0], "stress_GPa": [-3.21, -1.55, 0.0, 1.46, 2.82], "volume_change_per_unit_strain": 1.14, "band_gap_eV": [2.047, 2.16, 2.271, 2.114, 1.96], "rise_of_the_valence_top_beyond_its_mean_slope_meV": [82, 39, 0, 71, 138], "what_spin–orbit_coupling_would_add_to_that_rise_meV": [-1, -1, 0, -19, -24], "charge_0": {"change_in_formation_energy_meV": [-343, -151, 0, 108, 180], "mean_distance_from_O_to_its_3_nearest_Ga_Å": [1.97, 1.976, 1.983, 1.99, 1.998], "mean_distance_from_an_empty_site_of_Ga_to_its_neighbours_Å": [2.366, 2.397, 2.429, 2.473, 2.518]}, "charge_-1": {"plane": ["(0 0 1)", "(0 0 1)", null, "(1 0 0)", "(1 0 0)"], "change_in_formation_energy_meV": [-518, -220, 0, 29, 39], "mean_distance_from_O_to_its_3_nearest_Ga_Å": [1.968, 1.975, 1.982, 1.988, 1.996], "mean_distance_from_an_empty_site_of_Ga_to_its_neighbours_Å": [2.298, 2.35, 2.394, 2.422, 2.453]}, "charge_-2": {"change_in_formation_energy_meV": [-531, -247, 0, -2, -24], "mean_distance_from_O_to_its_3_nearest_Ga_Å": [1.967, 1.974, 1.981, 1.988, 1.995], "mean_distance_from_an_empty_site_of_Ga_to_its_neighbours_Å": [2.283, 2.309, 2.335, 2.363, 2.391]}, "(0/-1)_above_the_valence_band_eV": [0.356, 0.461, 0.53, 0.452, 0.39], "(-1/-2)_above_the_valence_band_eV": [0.824, 0.812, 0.838, 0.807, 0.775]}, "uniaxial_stress_along_[1 1 0]_unless_another_is_named": {"strain_%": [-1.0, 0.0, 1.0], "stress_GPa": [-1.5, 0.0, 1.44], "volume_change_per_unit_strain": 0.56, "band_gap_eV": [2.176, 2.271, 2.184], "rise_of_the_valence_top_beyond_its_mean_slope_meV": [60, 0, 34], "what_spin–orbit_coupling_would_add_to_that_rise_meV": [-17, 0, -6], "charge_0": {"direction": ["[1 -1 0]", null, "[1 1 0]"], "change_in_formation_energy_meV": [-130, 0, 4], "mean_distance_from_O_to_its_3_nearest_Ga_Å": [1.978, 1.983, 1.984], "mean_distance_from_an_empty_site_of_Ga_to_its_neighbours_Å": [2.413, 2.429, 2.445]}, "charge_-1": {"direction": ["[1 1 0]", null, "[1 -1 0]"], "change_in_formation_energy_meV": [-202, 0, -13], "mean_distance_from_O_to_its_3_nearest_Ga_Å": [1.977, 1.982, 1.984], "mean_distance_from_an_empty_site_of_Ga_to_its_neighbours_Å": [2.366, 2.394, 2.409]}, "charge_-2": {"direction": ["[1 1 0]", null, "[1 -1 0]"], "change_in_formation_energy_meV": [-229, 0, -27], "mean_distance_from_O_to_its_3_nearest_Ga_Å": [1.976, 1.981, 1.983], "mean_distance_from_an_empty_site_of_Ga_to_its_neighbours_Å": [2.324, 2.335, 2.35]}, "(0/-1)_above_the_valence_band_eV": [0.457, 0.53, 0.513], "(-1/-2)_above_the_valence_band_eV": [0.811, 0.838, 0.824]}}, "run_times": ["HSE06 relaxation and search for lower states of the perfect supercell, in the DFT code (256 atoms): 81 s on one H100.", "HSE06 relaxation and search for lower states, in the DFT code, 3 runs (255 atoms): 80 to 121 s each on one H200.", "HSE06 relaxations and searches for lower states under strain of the perfect supercell, in the DFT code, 4 runs (256 atoms): 134 to 256 s each on one H200.", "HSE06 relaxations and searches for lower states under strain of the perfect supercell, in the DFT code (256 atoms): 145 s on one H100.", "HSE06 relaxations and searches for lower states under strain, in the DFT code, 3 runs (255 atoms): 620 to 656 s each on one H200.", "DD-r²SCAN relaxation and search for lower states of the perfect supercell, in the DFT code (256 atoms): 99 s on one H200.", "DD-r²SCAN relaxation and search for lower states, in the DFT code, 3 runs (255 atoms): 98 to 131 s each on one H200.", "r²SCAN relaxation and search for lower states of the perfect supercell, in the DFT code (256 atoms): 223 s on 32 vCPUs (AMD EPYC).", "r²SCAN relaxation and search for lower states, in the DFT code, 3 runs (255 atoms): 242 to 546 s each on 32 vCPUs (AMD EPYC, Intel Xeon)."]}